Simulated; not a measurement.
{"film": "amorphous In–Ga–Zn oxide (In:Ga:Zn = 2:2:1)", "defect": "an added N₂ molecule", "series": "N₂ molecules in amorphous In–Ga–Zn oxide (In:Ga:Zn = 2:2:1), from site to site", "method": "Plane-wave PAW DFT in our DFT code, at the one k-point (¼, ¼, ¼) and at the film's own fixed lattice. r²SCAN found the structures, with the middle of a smooth cutoff at 330 eV in the searches and then at 540 eV. HSE06, DD-PBE0 and HISS are single points at those structures, at 510 eV. DD-PBE0 has 1/ε∞ = 0.278 of exact exchange, by the film's calculated ε∞, and HISS is a double range-separated hybrid. An even number of electrons was relaxed without spin, and then tested for a lower magnetic state in r²SCAN, but not in the hybrids. \"HSE06, relaxed\" is no single point, but has each structure converged again in HSE06. At each charge DFT relaxed starting structures about the site. Where a first round of those gave a form of the wanted sort, with an even number of electrons, a learned potential proposed more. The lowest form of that sort was taken, which needn't be the lowest in the cell. Where hops were searched, it then settled, step by step, into any lower minimum that it reaches with its charge kept, either over less than 0.2 eV or, if that minimum is no hop away, by a way no higher than its lowest hop. The film wasn't annealed about it. Only whole, neutral N₂ was searched. The first starts lay within about 3.5 Å of the chosen O, and were followed wherever they relaxed to. No dispersion correction was added, which would lower a molecule's energy in the film. Its turning and rattling are treated as harmonic vibrations, which is crude in a wide void. A formation energy counts from the free molecule at rest. The edges are from a 2×2×2 mesh through Γ. Electrons that spread over more than a quarter of the atoms are the band's, and give no value. Atoms' charges and spins, lengths and harmonic wavenumbers are r²SCAN's, the last with all but the defect's own atoms held. A free energy adds the ideal gases, those atoms' modes and an O₂'s spin states, less the chosen O's three modes for each O of the film that those atoms include or replace, and no other change in the film's vibrations or edges. To see whether the glass itself had relaxed, each of r²SCAN's forms was undone and relaxed, which can miss a gain. A form one hop away wasn't, and may include one. It's the end of a hop that was recorded, and others may end lower. In, Ga and Zn count as bonded to O, F or N within 2.65, 2.35 and 2.5 Å, and to Cl within 0.35 more. Two anions are bonded within 2.1 Å, or 2.3 with Cl. A metal's count of O leaves out an added O₂. Its bond to O is broken or made if it passes that length by 0.15 Å on both sides. Coordinates are in Å from the middle of the defect's anions, or from the O that has most of a lone hole, as are a form's distances to the chosen site and to other forms. The film's change leaves out any atom that is added or taken out, with its bonds.", "film's_making": "The film is modelled by 8 cubic, periodic and stoichiometric cells of 168 atoms, with no surface and no hydrogen of their own. A learned potential cooled each from a melt, at 10 K/ps from 1,900 to 700 K, at no pressure. r²SCAN relaxed the cells to zero pressure, though a cube keeps a shear stress of about 1 GPa, and aged them: it put a vacancy (neutral, and +2) or a proton at each O, or a hydride beside each metal atom, relaxed, undid that and relaxed again, and kept any form that was over 0.04 eV lower with no O–O or metal–metal bond. A wider search can still find lower ones. A sputtered or ALD film isn't made so, and its structure may differ.", "known_errors": "At 30 sites of ten such defects in three compositions, r²SCAN's search was repeated with up to twice the starts and other random shakes. Of their 55 forms, 51 kept their energy within 0.05 eV. The other four differed by 0.3 to 0.5 eV (20 to 35% of r²SCAN's mean gap), two each way, so a search can miss a lower form. In cells four times as large, relaxed again in r²SCAN at the lower cutoff and with no new search, 55 formation energies moved by 0.13 eV, and 39 levels by 0.12 (root mean squares; both about 9% of that gap). Those of charged added O, of two holes and of two trapped electrons moved by up to 0.5. At the same structures, 16 r²SCAN levels differed in VASP by 0.04 eV, and 47 formation energies by 0.08 (root mean squares; 3 and 6% of that gap).", "lab_check": "No energy or level of this defect in an amorphous film was compared with a measurement, so those and their trends with composition are unchecked.", "cell": {"atoms": "In28 Ga28 Zn14 O98", "side_Å": 12.85, "film's_density_g/cm³": 5.88}, "site": "cell 7, site 131, an O that was chosen beside its cell's widest void", "cell's_gap_eV": {"r²SCAN": 1.27, "HSE06": 2.4, "DD-PBE0": 3.38, "HISS": 3.34, "HSE06, relaxed": 2.41}, "charges": [{"charge": "0", "starting_structures": "27", "it_is": "an N₂ molecule", "bonds": ["N–N at 1.095 Å"], "its_anions": [{"atom": "N", "its_metals_(and_how_many_O_each_has)": "Zn at 2.25 Å (4 O)", "Bader_charge_e": -0.07}, {"atom": "N", "its_metals_(and_how_many_O_each_has)": "none", "Bader_charge_e": 0.01}], "from_the_chosen_site_Å": 2.67, "film's_change": {"furthest_move": "In by 1.57 Å", "move_over_0.5_Å": "1 In, 5 O, 1 Zn and 1 Ga", "bonds_broken": "2 In–O, 1 Ga–O and 1 Zn–O", "bonds_made": "2 In–O, 3 Ga–O and 1 Zn–O"}, "atoms_within_3.5_Å_xyz": "N -0.35 0.04 0.42; N 0.35 -0.04 -0.42; Zn -0.60 0.76 2.54; O -0.64 1.35 -2.38; O -2.22 -1.95 0.41; O 2.84 -0.07 1.04; O 0.74 2.09 2.06; O 0.79 -2.76 -1.03; In 2.76 -1.67 -0.33; O -1.53 3.00 0.13; Ga 2.49 1.66 1.67; In -1.36 -2.78 -1.56", "its_own_atoms'_wavenumbers_cm⁻¹": [2379, 257, 214, 178, 145, 131], "formation_energy_eV": {"r²SCAN": 0.73, "HSE06": 1.12, "DD-PBE0": 1.09, "HISS": 1.09, "HSE06, relaxed": 1.12}, "to_add_for_a_free_energy_eV": {"against": "1 bar of N₂"}}], "notes": ["At charge 0, the film doesn't go back once the defect is undone, but in r²SCAN stays 0.53 eV over where it began."], "note_on_the_runs": "A run of rough relaxations has up to four, with the time of all and the steps of the longest.", "run_times": ["rough r²SCAN relaxations of a search, in our DFT code, 8 runs (168 to 170 atoms): 109 to 1,803 s each on 4 vCPUs (AMD EPYC, Intel Xeon).", "relaxations with a learned potential, and not DFT (170 atoms): 7 s on one shared H100.", "r²SCAN relaxation and single point, in our DFT code, 2 runs (168 to 170 atoms): 556 to 602 s each on 8 vCPUs (Intel Xeon).", "single points in HSE06, DD-PBE0, HISS, with the search for lower states, in our DFT code (170 atoms): 50 s on one H100.", "HSE06 relaxation and single point, in our DFT code (170 atoms): 34 s on one H100.", "r²SCAN force constants by finite differences, in our DFT code, 2 runs (168 to 170 atoms): 308 to 507 s each on 8 vCPUs (Intel Xeon).", "the molecule N₂ in each method, with its modes, in our DFT code (2 atoms): 272 s on 8 vCPUs (Intel Xeon).", "rough r²SCAN relaxations of a search, in our DFT code (168 atoms): 57 s on 8 vCPUs (AMD EPYC).", "r²SCAN relaxation and single point, in our DFT code (168 atoms): 15 s on one H200.", "single points in HSE06, DD-PBE0, HISS, with the search for lower states, in our DFT code (168 atoms): 37 s on one H200.", "HSE06 relaxation and single point, in our DFT code (168 atoms): 31 s on one H200.", "single points in r²SCAN, HSE06, DD-PBE0, HISS, with the search for lower states, in our DFT code (168 atoms): 126 s on one H200.", "single points in HSE06, with the search for lower states, in our DFT code (168 atoms): 37 s on one H200."]}